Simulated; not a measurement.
{"series": "Diffusion of Ti along the Σ13 (510)[001] symmetric tilt boundary of metals", "what_changes": "the host", "about": "These values are gathered from the members' own records, and the series may have further members that aren't given here. A pair of members is compared in the methods that have both. The methods disagree on it if two put it in opposite orders, each by more than any stated margin, and it's otherwise too close to tell if one is within that margin. Signs are counted likewise. A percentage is null where the mean size is within the margin. Agreement between methods doesn't show that they're right.", "quantities": [{"quantity": "activation energy in the easiest direction, in eV", "methods_and_checks": ["r²SCAN forms and saddles in the DFT code, from a learned potential's search, with the other methods as single points on those structures, scaled to their own lattices. They're at 0 K, with one defect in a small periodic cell. Each activation energy counts from the lowest state in its own cell, so a boundary that binds the mover can have a higher one than the crystal and still carry more. H, B, C, N and O were made to travel only as interstitials. This sort missed its lab check, of activation energies in metals. Differences between guests in one metal were off by 0.41 eV, or 148% of their measured size. Differences between metals' self-diffusion were off by 0.50 eV, or 54% of their measured size. Most guests' measurements are of the triple product, which includes segregation, and were compared with the route's top over the guest in the perfect crystal. The median of three of our higher-energy boundaries stood for a polycrystal. Each was taken in its easiest direction, though a real polycrystal needs the harder ones too."], "agreement": {"margin": 0.05, "all methods": {"on_each_pair's_order": {"agree": 3, "disagree": 0}}, "PBEsol against r²SCAN": {"on_each_pair's_order": {"agree": 3, "disagree": 0}, "mean_difference": -0.107, "mean_absolute_difference_as_percent_of_the_mean_size": 4.1}, "RPBE against r²SCAN": {"on_each_pair's_order": {"agree": 3, "disagree": 0}, "mean_difference": -0.217, "mean_absolute_difference_as_percent_of_the_mean_size": 8.3}}}, {"quantity": "segregation energy of the lowest state, in eV (negative where it's bound)", "methods_and_checks": [{"for": ["Al (fcc)"], "about": "r²SCAN forms and saddles in the DFT code, from a learned potential's search, with the other methods as single points on those structures, scaled to their own lattices. They're at 0 K, with one defect in a small periodic cell. Each activation energy counts from the lowest state in its own cell, so a boundary that binds the mover can have a higher one than the crystal and still carry more. H, B, C, N and O were made to travel only as interstitials. This sort missed its lab check, of activation energies in metals. Differences between guests in one metal were off by 0.41 eV, or 148% of their measured size. Differences between metals' self-diffusion were off by 0.50 eV, or 54% of their measured size. Most guests' measurements are of the triple product, which includes segregation, and were compared with the route's top over the guest in the perfect crystal. The median of three of our higher-energy boundaries stood for a polycrystal. Each was taken in its easiest direction, though a real polycrystal needs the harder ones too. The perfect crystal's energy, from which a segregation energy counts, is corrected to a cell of 256 sites, by r²SCAN's change there, in every method. Ti in Al still feels its images in these cells. "}, {"for": ["Mo (bcc)", "W (bcc)"], "about": "r²SCAN forms and saddles in the DFT code, from a learned potential's search, with the other methods as single points on those structures, scaled to their own lattices. They're at 0 K, with one defect in a small periodic cell. Each activation energy counts from the lowest state in its own cell, so a boundary that binds the mover can have a higher one than the crystal and still carry more. H, B, C, N and O were made to travel only as interstitials. This sort missed its lab check, of activation energies in metals. Differences between guests in one metal were off by 0.41 eV, or 148% of their measured size. Differences between metals' self-diffusion were off by 0.50 eV, or 54% of their measured size. Most guests' measurements are of the triple product, which includes segregation, and were compared with the route's top over the guest in the perfect crystal. The median of three of our higher-energy boundaries stood for a polycrystal. Each was taken in its easiest direction, though a real polycrystal needs the harder ones too."}], "agreement": {"margin": 0.05, "all methods": {"on_each_pair's_order": {"agree": 1, "disagree": 0, "too_close_to_tell": 2}}, "PBEsol against r²SCAN": {"on_each_pair's_order": {"agree": 2, "disagree": 0, "too_close_to_tell": 1}, "mean_difference": 0.0533, "mean_absolute_difference_as_percent_of_the_mean_size": 32.0}, "RPBE against r²SCAN": {"on_each_pair's_order": {"agree": 2, "disagree": 0, "too_close_to_tell": 1}, "mean_difference": 0.0133, "mean_absolute_difference_as_percent_of_the_mean_size": 16.0}}}, {"quantity": "activation energy in the easiest direction less the perfect crystal's, in eV"}, {"quantity": "activation energy of that mover's dilute flux in the easiest direction less the perfect crystal's, in eV (with the segregation energy counted)"}]}